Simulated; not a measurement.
{"series": "On CoCl₂(10-14), one Co atom takes one THF after another", "what_changes": "their number", "about": "These values are gathered from the members' own records, and the series may have further members that aren't given here. A pair of members is compared in the methods that have both. The methods disagree on it if two put it in opposite orders, each by more than any stated margin, and it's otherwise too close to tell if one is within that margin. Signs are counted likewise. A percentage is null where the mean size is within the margin. Agreement between methods doesn't show that they're right.", "quantities": [{"quantity": "the energy to take up the last ligand, in eV", "methods_and_checks": ["A model of a step in thermal atomic layer etching. Materials and reagents are varied systematically, so this pair needn't be a known or workable etch. Each value is the energy of its equation's right side less the left, so a large positive one is a very unfavourable step. What isn't in square brackets is a gas. Each gas is the one written molecule, though some would condense or form dimers, as those of Al and Ga do strongly. Plane-wave PAW DFT, with no zero-point terms. Learned potentials proposed the structures, r²SCAN+rVV10 converged them, and any other method is a single point on those. RPBE has no dispersion term, so can put a state that dispersion binds, as it does a large adsorbed molecule, far too high. This sort of step hasn't been checked against measurements on surfaces. With two or more ligands on the atom, one search alone can miss a far lower form. "], "members": [{"member": "1", "note": "[surface] + THF → [Co with 1 THF]. THF is tetrahydrofuran. HSE06-D3(BJ) is less sure here.", "r²SCAN+rVV10": -1.02, "HSE06-D3(BJ)": -0.93, "rev-vdW-DF2": -0.88, "RPBE": -0.17, "ωB97M-V": -1.07}, {"member": "2", "note": "[Co with 1 THF] + THF → [Co with 2 THF]. With 2 THF, a form with a ligand on a neighbouring atom may lie lower. With 2 THF, 1 of the surface's own Cl has gone to a new site, and that state's energy includes this, on which the methods can differ much. THF is tetrahydrofuran. HSE06-D3(BJ) is less sure here.", "r²SCAN+rVV10": -0.48, "HSE06-D3(BJ)": -0.33, "rev-vdW-DF2": -0.47, "RPBE": 0.54}], "agreement": {"margin": 0.03, "all methods but RPBE": {"on_each_member's_sign": {"agree": 2, "disagree": 0}, "on_each_pair's_order": {"agree": 1, "disagree": 0}}, "all methods": {"on_each_member's_sign": {"agree": 1, "disagree": 1}, "on_each_pair's_order": {"agree": 1, "disagree": 0}}, "HSE06-D3(BJ) against r²SCAN+rVV10": {"on_each_member's_sign": {"agree": 2, "disagree": 0}, "on_each_pair's_order": {"agree": 1, "disagree": 0}, "mean_difference": 0.12, "mean_absolute_difference_as_percent_of_the_mean_size": 16.0, "mean_absolute_difference_in_changes_between_members_as_percent_of_their_mean_size": 11.1}, "rev-vdW-DF2 against r²SCAN+rVV10": {"on_each_member's_sign": {"agree": 2, "disagree": 0}, "on_each_pair's_order": {"agree": 1, "disagree": 0}, "mean_difference": 0.075, "mean_absolute_difference_as_percent_of_the_mean_size": 10.0, "mean_absolute_difference_in_changes_between_members_as_percent_of_their_mean_size": 24.1}, "RPBE against r²SCAN+rVV10": {"on_each_member's_sign": {"agree": 1, "disagree": 1}, "on_each_pair's_order": {"agree": 1, "disagree": 0}, "mean_difference": 0.935, "mean_absolute_difference_as_percent_of_the_mean_size": 124.7, "mean_absolute_difference_in_changes_between_members_as_percent_of_their_mean_size": 31.5}}}, {"quantity": "the energy for the atom to leave with its ligands, in eV", "methods_and_checks": ["A model of a step in thermal atomic layer etching. Materials and reagents are varied systematically, so this pair needn't be a known or workable etch. Each value is the energy of its equation's right side less the left, so a large positive one is a very unfavourable step. What isn't in square brackets is a gas. Each gas is the one written molecule, though some would condense or form dimers, as those of Al and Ga do strongly. Plane-wave PAW DFT, with no zero-point terms. Learned potentials proposed the structures, r²SCAN+rVV10 converged them, and any other method is a single point on those. RPBE has no dispersion term, so can put a state that dispersion binds, as it does a large adsorbed molecule, far too high. This sort of step hasn't been checked against measurements on surfaces. With two or more ligands on the atom, one search alone can miss a far lower form. "], "members": [{"member": "1", "note": "[Co with 1 THF] → [vacancy] + CoCl₂(THF). HSE06-D3(BJ) is less sure here.", "r²SCAN+rVV10": 2.81, "HSE06-D3(BJ)": 2.96, "rev-vdW-DF2": 2.11, "RPBE": 0.51, "ωB97M-V": 3.15}, {"member": "2", "note": "[Co with 2 THF] → [vacancy] + CoCl₂(THF)₂. With 2 THF, a form with a ligand on a neighbouring atom may lie lower. With 2 THF, 1 of the surface's own Cl has gone to a new site, and that state's energy includes this, on which the methods can differ much. HSE06-D3(BJ) is less sure here.", "r²SCAN+rVV10": 2.24, "HSE06-D3(BJ)": 2.32, "rev-vdW-DF2": 1.77, "RPBE": -0.35}], "agreement": {"margin": 0.03, "all methods but RPBE": {"on_each_member's_sign": {"agree": 2, "disagree": 0}, "on_each_pair's_order": {"agree": 1, "disagree": 0}}, "all methods": {"on_each_member's_sign": {"agree": 1, "disagree": 1}, "on_each_pair's_order": {"agree": 1, "disagree": 0}}, "HSE06-D3(BJ) against r²SCAN+rVV10": {"on_each_member's_sign": {"agree": 2, "disagree": 0}, "on_each_pair's_order": {"agree": 1, "disagree": 0}, "mean_difference": 0.115, "mean_absolute_difference_as_percent_of_the_mean_size": 4.6, "mean_absolute_difference_in_changes_between_members_as_percent_of_their_mean_size": 12.3}, "rev-vdW-DF2 against r²SCAN+rVV10": {"on_each_member's_sign": {"agree": 2, "disagree": 0}, "on_each_pair's_order": {"agree": 1, "disagree": 0}, "mean_difference": -0.585, "mean_absolute_difference_as_percent_of_the_mean_size": 23.2, "mean_absolute_difference_in_changes_between_members_as_percent_of_their_mean_size": 40.4}, "RPBE against r²SCAN+rVV10": {"on_each_member's_sign": {"agree": 1, "disagree": 1}, "on_each_pair's_order": {"agree": 1, "disagree": 0}, "mean_difference": -2.45, "mean_absolute_difference_as_percent_of_the_mean_size": 96.8, "mean_absolute_difference_in_changes_between_members_as_percent_of_their_mean_size": 50.9}}}, {"quantity": "the energy of the whole removal from this site, in eV", "methods_and_checks": ["A model of a step in thermal atomic layer etching. Materials and reagents are varied systematically, so this pair needn't be a known or workable etch. Each value is the energy of its equation's right side less the left, so a large positive one is a very unfavourable step. What isn't in square brackets is a gas. Each gas is the one written molecule, though some would condense or form dimers, as those of Al and Ga do strongly. Plane-wave PAW DFT, with no zero-point terms. Learned potentials proposed the structures, r²SCAN+rVV10 converged them, and any other method is a single point on those. RPBE has no dispersion term, so can put a state that dispersion binds, as it does a large adsorbed molecule, far too high. This sort of step hasn't been checked against measurements on surfaces. With two or more ligands on the atom, one search alone can miss a far lower form. "], "members": [{"member": "1", "note": "[surface] + THF → [vacancy] + CoCl₂(THF). HSE06-D3(BJ) is less sure here.", "r²SCAN+rVV10": 1.8, "HSE06-D3(BJ)": 2.03, "rev-vdW-DF2": 1.23, "RPBE": 0.34, "ωB97M-V": 2.08}, {"member": "2", "note": "[surface] + 2 THF → [vacancy] + CoCl₂(THF)₂. HSE06-D3(BJ) is less sure here.", "r²SCAN+rVV10": 0.74, "HSE06-D3(BJ)": 1.06, "rev-vdW-DF2": 0.41, "RPBE": 0.02, "ωB97M-V": 1.01}], "agreement": {"margin": 0.03, "all methods but RPBE": {"on_each_member's_sign": {"agree": 2, "disagree": 0}, "on_each_pair's_order": {"agree": 1, "disagree": 0}}, "all methods": {"on_each_member's_sign": {"agree": 1, "disagree": 0, "too_close_to_tell": 1}, "on_each_pair's_order": {"agree": 1, "disagree": 0}}, "HSE06-D3(BJ) against r²SCAN+rVV10": {"on_each_member's_sign": {"agree": 2, "disagree": 0}, "on_each_pair's_order": {"agree": 1, "disagree": 0}, "mean_difference": 0.275, "mean_absolute_difference_as_percent_of_the_mean_size": 21.7, "mean_absolute_difference_in_changes_between_members_as_percent_of_their_mean_size": 8.5}, "rev-vdW-DF2 against r²SCAN+rVV10": {"on_each_member's_sign": {"agree": 2, "disagree": 0}, "on_each_pair's_order": {"agree": 1, "disagree": 0}, "mean_difference": -0.45, "mean_absolute_difference_as_percent_of_the_mean_size": 35.4, "mean_absolute_difference_in_changes_between_members_as_percent_of_their_mean_size": 22.6}, "ωB97M-V against r²SCAN+rVV10": {"on_each_member's_sign": {"agree": 2, "disagree": 0}, "on_each_pair's_order": {"agree": 1, "disagree": 0}, "mean_difference": 0.275, "mean_absolute_difference_as_percent_of_the_mean_size": 21.7, "mean_absolute_difference_in_changes_between_members_as_percent_of_their_mean_size": 0.9}, "RPBE against r²SCAN+rVV10": {"on_each_member's_sign": {"agree": 1, "disagree": 0, "too_close_to_tell": 1}, "on_each_pair's_order": {"agree": 1, "disagree": 0}, "mean_difference": -1.09, "mean_absolute_difference_as_percent_of_the_mean_size": 85.8, "mean_absolute_difference_in_changes_between_members_as_percent_of_their_mean_size": 69.8}}}, {"quantity": "the energy of the whole removal from the bulk crystal, in eV", "methods_and_checks": ["A model of a step in thermal atomic layer etching. Materials and reagents are varied systematically, so this pair needn't be a known or workable etch. Each value is the energy of its equation's right side less the left, so a large positive one is a very unfavourable step. What isn't in square brackets is a gas. Each gas is the one written molecule, though some would condense or form dimers, as those of Al and Ga do strongly. Plane-wave PAW DFT, with no zero-point terms. Learned potentials proposed the structures, r²SCAN+rVV10 converged them, and any other method is a single point on those. RPBE has no dispersion term, so can put a state that dispersion binds, as it does a large adsorbed molecule, far too high. This sort of step hasn't been checked against measurements on surfaces. With two or more ligands on the atom, one search alone can miss a far lower form. "], "members": [{"member": "1", "note": "[Co's share of the crystal] + THF → CoCl₂(THF).", "r²SCAN+rVV10": 1.25, "HSE06-D3(BJ)": 1.36, "rev-vdW-DF2": 1.0, "RPBE": 0.23, "ωB97M-V": 1.35}, {"member": "2", "note": "[Co's share of the crystal] + 2 THF → CoCl₂(THF)₂.", "r²SCAN+rVV10": 0.2, "HSE06-D3(BJ)": 0.39, "rev-vdW-DF2": 0.18, "RPBE": -0.09, "ωB97M-V": 0.28}], "agreement": {"margin": 0.03, "all methods but RPBE": {"on_each_member's_sign": {"agree": 2, "disagree": 0}, "on_each_pair's_order": {"agree": 1, "disagree": 0}}, "all methods": {"on_each_member's_sign": {"agree": 1, "disagree": 1}, "on_each_pair's_order": {"agree": 1, "disagree": 0}}, "HSE06-D3(BJ) against r²SCAN+rVV10": {"on_each_member's_sign": {"agree": 2, "disagree": 0}, "on_each_pair's_order": {"agree": 1, "disagree": 0}, "mean_difference": 0.15, "mean_absolute_difference_as_percent_of_the_mean_size": 20.7, "mean_absolute_difference_in_changes_between_members_as_percent_of_their_mean_size": 7.6}, "rev-vdW-DF2 against r²SCAN+rVV10": {"on_each_member's_sign": {"agree": 2, "disagree": 0}, "on_each_pair's_order": {"agree": 1, "disagree": 0}, "mean_difference": -0.135, "mean_absolute_difference_as_percent_of_the_mean_size": 18.6, "mean_absolute_difference_in_changes_between_members_as_percent_of_their_mean_size": 21.9}, "ωB97M-V against r²SCAN+rVV10": {"on_each_member's_sign": {"agree": 2, "disagree": 0}, "on_each_pair's_order": {"agree": 1, "disagree": 0}, "mean_difference": 0.09, "mean_absolute_difference_as_percent_of_the_mean_size": 12.4, "mean_absolute_difference_in_changes_between_members_as_percent_of_their_mean_size": 1.9}, "RPBE against r²SCAN+rVV10": {"on_each_member's_sign": {"agree": 1, "disagree": 1}, "on_each_pair's_order": {"agree": 1, "disagree": 0}, "mean_difference": -0.655, "mean_absolute_difference_as_percent_of_the_mean_size": 90.3, "mean_absolute_difference_in_changes_between_members_as_percent_of_their_mean_size": 69.5}}}]}